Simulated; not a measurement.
{"material": "Cm B₄C(010) on F-43m YNiSb(110)", "family": "junctions of semiconductors and insulators", "design": {"substrate": "YNiSb", "film": "B4C", "fit": 1}, "method": "One abrupt interface between two stoichiometric slabs in vacuum, at 0 K, with the film strained to the substrate. Indices are on the axes of each space group's standard setting. Each crystal was relaxed beforehand in r²SCAN+rVV10 in VASP. The learned potential PET-MAD ranked its faces and endings, and with D3 chose the arrangement, and but for magnetic metals and some other magnets set the film's thinning and inner displacements and each slab's far face, which DFT holds as they are. r²SCAN+rVV10 in our DFT code (PAW, 480 eV, dipole correction) relaxed up to 6 Å on each side of the interface, and the same atoms of each slab alone, for up to three pairs of endings. The values are those of the pair with the highest work of separation less the cost of its two cuts, which is the potential's less what the bare slabs gain in DFT. Band edges are those of the unstrained bulk crystals in HSE06, plus any spin–orbit shift from r²SCAN in VASP, lined up by the atoms' potentials in each slab's middle, and followed to the interface along any field there.", "check_against_measurements": {"summary": "The valence offsets were compared with published measurements on 103 pairs, whatever face was measured, and the conduction offsets on 40, many of them derived from measured gaps. They were 0.91 and 0.93 eV off (root mean square). Half of the valence offsets were within 0.38 eV, but 19 missed by over 1 eV, and the worst by 3.9 eV. Sorted afterwards, those with a face that is said to be made neutral by a partly filled plane, or with a warning of a field, did no better than predicting no change, and those with a gap of over 6 eV were about 1.2 eV off. The work and the dipole are unchecked. About a fifth of the library was added after this comparison: most of its magnets, ordered alloys and semimetals, every crystal of over 24 atoms, and those with Pr, Nd or a noble gas.", "properties": {"valence offset": {"bar": "missed, with a mean error in a change of 0.92 eV, against a bar of 0.35 and 1.76 for predicting no change", "least_change_taken_as_resolved": "0.95 eV"}, "conduction offset": {"bar": "missed, with a mean error in a change of 0.70 eV, against a bar of 0.35 and 1.42 for predicting no change", "least_change_taken_as_resolved": "0.95 eV"}}}, "known_limit": "Our DFT code often warns that a k-mesh, which is shifted off Γ, lacks the crystal's symmetry. For 107 bulk crystals with that warning, the HSE06 gaps were within 0.1 eV of VASP's. Its effect on the slabs is untested.", "warnings": ["B₄C is a small ordered cell, which stands for a crystal whose mixed atoms are usually disordered. Its gap and band edges may differ from a random one's by a few tenths of an eV.", "Real boron carbide's gap is much narrower than any ordered cell's.", "Nothing tests how far the two crystals would react in time, or whether this interface could be grown. Other faces, endings or oxygen contents can give very different values."], "caution": "Some of these results are doubtful; see the notes after them.", "substrate": {"formula": "YNiSb", "space_group": "F-43m", "lattice_lengths_A": [6.312, 6.312, 6.312], "face": "(110)", "cells_in_the_ending": 1, "outer_planes_before_relaxing": "YNiSb, YNiSb at 2.2 Å", "on_the_relaxed_bare_face": "each element's outermost atom lies at a depth of 0.0 Å for Sb, 0.1 Å for Y and 0.3 Å for Ni", "hse06_gap_eV": 0.4, "r2scan_rvv10_gap_without_spin_orbit_coupling_eV": 0.4, "spin_orbit_coupling_included": true, "bare_ionisation_energy_eV": 3.8, "bare_electron_affinity_eV": 3.4}, "film": {"formula": "B4C", "space_group": "Cm", "lattice_lengths_A": [8.747, 5.592, 5.041], "face": "(010)", "cells_in_the_ending": 1, "outer_planes_before_relaxing": "B₂, B₂ at 0.5 Å, B₄C₃ at 1.4 Å, B₂ at 2.3 Å", "on_the_relaxed_bare_face": "each element's outermost atom lies at a depth of 0.0 Å for B and 1.3 Å for C", "note": "The lattice lengths are the unstrained crystal's, and the bare levels the strained film's.", "hse06_gap_eV": 3.78, "r2scan_rvv10_gap_without_spin_orbit_coupling_eV": 3.19, "spin_orbit_coupling_included": false, "bare_ionisation_energy_eV": 5.96, "bare_electron_affinity_eV": 2.17}, "fit": "3 cells of B₄C(010) on 4 of YNiSb(110), with [101] along [1-1-2], in 112.7 Å² and 390 atoms; the film is strained by +2.2% and −4.9% in the plane and +0.2% along its normal", "values": {"valence_offset_eV": -1.23, "conduction_offset_eV": 2.15, "work_of_separation_J_per_m2": 2.97, "shortest_distance_across_A": 2.03, "interface_dipole_eV": 0.93, "alignment": "straddling (type I), with the lower conduction edge in YNiSb and the higher valence edge in YNiSb"}, "standard_errors": {}, "definitions": {"valence_offset_eV": "The film's valence edge less the substrate's.", "conduction_offset_eV": "The film's conduction edge less the substrate's.", "work_of_separation_J_per_m2": "The energy to part the interface into two relaxed slabs, with the film still strained.", "shortest_distance_across_A": "The shortest distance between an atom of the substrate and one of the film.", "interface_dipole_eV": "How far joining raises the film's levels against the substrate's, from where a common vacuum level puts them."}, "search": ["the learned potential PET-MAD, with D3's dispersion, relaxed 32 placings of 2 pairs of endings, and has a work of separation of 2.96 J/m² for this one", "YNiSb ends, before relaxing and in one cell of its face, in YNiSb, YNiSb at 2.2 Å", "B₄C ends, before relaxing and in one cell of its face, in B₂, B₂ at 0.5 Å, B₄C₃ at 1.4 Å, B₂ at 2.3 Å"], "other_endings": ["in the same DFT with B₄C ending in B, B₂ at 0.5 Å, B at 1.0 Å, B₄C₃ at 1.9 Å (the cut goes through a plane of B₂, and leaves it partly filled, with B), which ranks 0.76 J/m² behind: valence offset −1.09 eV, conduction offset +2.29 eV, dipole +1.11 eV and work of separation 1.87 J/m², with a bare ionisation energy of 6.01 eV for B₄C and B–Ni nearest across (its joined cell's furthest atom, of Ni, moved 1.68 Å; less sure, for states deep in a bare slab's gap, a rearranged joined cell and the start of a reaction or of mixing)"], "bonding": "shortest distance across 2.03 Å (B–Ni, the film's atom first); contacts within 1.17 times their covalent radii and 0.7 Å of both atoms' shortest: B–Ni 8.0 per nm² at 2.03–2.38 Å, C–Ni 0.9 per nm² at 2.14 Å, B–Sb 3.5 per nm² at 2.31–2.41 Å, C–Y 2.7 per nm² at 2.41–2.64 Å, B–Y 12.4 per nm² at 2.46–3.16 Å", "structure": {"cell_A": [[4.463, 6.312, 0.0], [-13.39, 6.312, 0.0], [0.0, 0.0, 51.84]], "symbols": "Y Ni Sb Y Ni Sb Y Ni Sb Y Ni Sb Y Ni Sb Y Ni Sb Y Ni Sb Y Ni Sb Y Ni Sb Y Ni Sb Y Ni Sb Y Ni Sb Y Ni Sb Y Ni Sb Y Ni Sb Y Ni Sb Y Ni Sb Y Ni Sb Y Ni Sb Y Ni Sb Y Ni Sb Y Ni Sb Y Ni Sb Y Ni Sb Y Ni Sb Y Ni Sb Y Ni Sb Y Ni Sb Y Ni Sb Y Ni Sb Y Ni Sb Y Ni Sb Y Ni Sb Y Ni Sb Y Ni Sb Y Ni Sb Y Ni Sb Y Ni Sb Y Ni Sb Y Ni Sb B B B B B B B B C C C B B B B B B B B B B B B C C C B B B B B B B B B B B B C C C B B B B B B B B B B B B C C C B B B B B B B B B B B B C C C B B B B B B B B B B B B C C C B B B B B B B B B B B B C C C B B B B B B B B B B B B C C C B B B B B B B B B B B B C C C B B B B B B B B B B B B C C C B B B B B B B B B B B B C C C B B B B B B B B B B B B C C C B B B B B B B B B B B B C C C B B B B B B B B B B B B C C C B B B B B B B B B B B B C C C B B B B B B B B B B B B C C C B B B B B B B B B B B B C C C B B B B B B B B B B B B C C C B B B B", "substrate_atoms": 120, "positions_from_the_learned_potential_A": [[-6.7, 9.51, 6.8], [-8.93, 7.82, 6.99], [-6.69, 6.38, 6.74], [-8.93, 6.31, 9.04], [-6.7, 11.02, 9.04], [-8.93, 9.48, 9.02], [-6.69, 9.47, 11.27], [-8.93, 7.89, 11.27], [-6.69, 6.31, 11.27], [-8.93, 6.31, 13.5], [-6.69, 11.05, 13.5], [-8.93, 9.47, 13.5], [-6.69, 9.47, 15.73], [-8.93, 7.89, 15.73], [-6.69, 6.31, 15.73], [-8.93, 6.31, 17.97], [-6.69, 11.05, 17.97], [-8.93, 9.47, 17.97], [-6.69, 9.47, 20.2], [-8.93, 7.89, 20.2], [-6.69, 6.31, 20.2], [-8.92, 6.31, 22.47], [-6.69, 11.06, 22.41], [-8.95, 9.45, 22.43], [-6.69, 9.48, 24.57], [-8.91, 7.87, 24.72], [-6.62, 6.32, 24.75], [-8.29, 6.84, 27.49], [-6.64, 11.07, 26.97], [-8.88, 9.61, 26.72], [-6.7, 3.2, 6.8], [-4.47, 7.82, 6.99], [-2.23, 6.38, 6.74], [-4.46, 6.31, 9.04], [-6.7, 4.71, 9.04], [-4.47, 9.48, 9.02], [-2.23, 9.47, 11.27], [-4.46, 7.89, 11.27], [-2.23, 6.31, 11.27], [-4.46, 6.31, 13.5], [-6.69, 4.73, 13.5], [-4.46, 9.47, 13.5], [-2.23, 9.47, 15.73], [-4.46, 7.89, 15.73], [-2.23, 6.31, 15.73], [-4.46, 6.31, 17.97], [-6.69, 4.73, 17.97], [-4.46, 9.47, 17.97], [-2.23, 9.47, 20.2], [-4.46, 7.89, 20.2], [-2.23, 6.31, 20.2], [-4.45, 6.31, 22.45], [-6.68, 4.74, 22.41], [-4.46, 9.46, 22.4], [-2.24, 9.45, 24.57], [-4.43, 7.82, 24.76], [-2.23, 6.33, 24.74], [-4.26, 6.35, 27.3], [-6.64, 4.76, 26.86], [-4.52, 9.62, 26.68], [2.23, 3.2, 6.8], [-0.0, 1.51, 6.99], [-11.16, 6.38, 6.74], [-8.93, 12.62, 9.04], [2.23, 4.71, 9.04], [-0.0, 3.17, 9.02], [-11.16, 9.47, 11.27], [0.0, 1.58, 11.27], [-11.16, 6.31, 11.27], [0.0, 0.0, 13.5], [2.23, 4.73, 13.5], [-0.0, 3.16, 13.5], [2.23, 3.16, 15.73], [-0.0, 1.58, 15.73], [-11.16, 6.31, 15.73], [0.0, 0.0, 17.97], [2.23, 4.73, 17.97], [-0.0, 3.16, 17.97], [-11.16, 9.47, 20.2], [-0.0, 1.58, 20.2], [-11.16, 6.31, 20.2], [-13.36, 6.3, 22.43], [2.22, 4.73, 22.4], [0.03, 3.15, 22.41], [2.23, 3.25, 24.73], [0.03, 1.63, 24.6], [-11.11, 6.36, 24.76], [4.08, 6.24, 26.76], [2.21, 4.43, 28.36], [0.03, 3.04, 26.86], [-2.23, 3.2, 6.8], [-0.0, 7.82, 6.99], [2.23, 6.38, 6.74], [0.0, 6.31, 9.04], [-2.23, 4.71, 9.04], [-4.47, 3.17, 9.02], [-2.23, 3.16, 11.27], [0.0, 7.89, 11.27], [2.23, 6.31, 11.27], [-0.0, 6.31, 13.5], [-2.23, 4.73, 13.5], [-4.46, 3.16, 13.5], [-2.23, 3.16, 15.73], [-0.0, 7.89, 15.73], [2.23, 6.31, 15.73], [-0.0, 6.31, 17.97], [-2.23, 4.73, 17.97], [-4.46, 3.16, 17.97], [-2.23, 3.16, 20.2], [-0.0, 7.89, 20.2], [2.23, 6.31, 20.2], [-0.04, 6.3, 22.39], [-2.24, 4.73, 22.4], [-4.46, 3.15, 22.42], [-2.17, 3.23, 24.61], [-0.04, 7.86, 24.64], [2.12, 6.4, 24.52], [-0.19, 6.27, 27.29], [-2.25, 4.31, 27.35], [-4.33, 3.05, 26.71], [1.49, 3.67, 45.1], [-10.28, 10.09, 45.1], [-10.96, 8.71, 44.58], [2.18, 5.05, 44.57], [0.87, 2.73, 43.8], [-9.51, 9.25, 43.78], [-9.63, 11.02, 43.81], [0.09, 0.57, 44.08], [0.86, 4.44, 43.76], [-8.39, 11.92, 43.71], [-0.37, 1.85, 43.71], [2.25, 5.16, 42.85], [-11.01, 8.58, 42.86], [-11.95, 5.75, 42.45], [-1.26, 1.68, 42.44], [-10.18, 10.11, 42.35], [1.43, 3.65, 42.34], [2.38, 6.51, 41.87], [-11.14, 7.24, 41.87], [-8.0, 11.21, 40.99], [-0.62, 0.82, 40.99], [-0.75, 2.55, 40.99], [0.07, 4.79, 40.94], [-12.51, 6.57, 40.98], [0.58, 3.47, 40.99], [-9.34, 10.33, 40.99], [-11.14, 7.26, 40.1], [2.38, 6.49, 40.09], [1.44, 3.65, 39.63], [-10.19, 10.11, 39.62], [-1.26, 1.69, 39.56], [-11.95, 5.76, 39.55], [-11.01, 8.6, 39.09], [2.25, 5.15, 39.08], [0.93, 2.78, 38.19], [-9.56, 9.24, 38.19], [-9.68, 10.97, 38.19], [0.03, 0.58, 38.18], [0.88, 4.47, 38.19], [-8.36, 11.9, 38.19], [-0.42, 1.92, 38.19], [2.25, 5.16, 37.3], [-11.01, 8.6, 37.29], [-11.95, 5.76, 36.83], [-1.26, 1.69, 36.82], [-10.19, 10.11, 36.76], [1.44, 3.65, 36.75], [2.38, 6.49, 36.29], [-11.14, 7.26, 36.28], [-8.0, 11.2, 35.39], [-0.63, 0.82, 35.39], [-0.75, 2.56, 35.39], [0.03, 4.79, 35.38], [-12.51, 6.58, 35.39], [0.57, 3.48, 35.39], [-9.35, 10.34, 35.39], [-11.14, 7.26, 34.49], [2.38, 6.49, 34.49], [1.44, 3.65, 34.03], [-10.19, 10.11, 34.02], [-1.26, 1.69, 33.96], [-11.95, 5.76, 33.95], [-11.01, 8.6, 33.49], [2.25, 5.15, 33.48], [0.92, 2.78, 32.62], [-9.55, 9.24, 32.58], [-9.68, 10.97, 32.58], [0.07, 0.58, 32.66], [0.88, 4.46, 32.61], [-8.36, 11.89, 32.61], [-0.41, 1.91, 32.6], [2.25, 5.15, 31.7], [-11.01, 8.6, 31.73], [-11.98, 5.74, 31.26], [-1.27, 1.7, 31.26], [-10.2, 10.1, 31.15], [1.44, 3.63, 31.21], [2.38, 6.52, 30.71], [-11.18, 7.27, 30.73], [-8.09, 11.17, 29.82], [-0.65, 0.85, 29.82], [-0.74, 2.61, 29.86], [0.48, 4.81, 29.37], [-12.56, 6.57, 29.86], [0.53, 3.49, 29.98], [-9.43, 10.33, 29.78], [-11.26, 7.27, 29.0], [2.39, 6.47, 28.87], [-1.25, 1.78, 28.42], [-11.95, 5.83, 28.48], [-7.43, 7.88, 45.1], [-5.81, 7.98, 45.1], [-6.5, 6.61, 44.58], [-6.75, 9.26, 44.57], [-8.05, 6.93, 43.8], [-5.05, 7.14, 43.78], [-5.16, 8.92, 43.81], [-8.83, 4.78, 44.08], [-8.06, 8.65, 43.76], [-3.92, 9.81, 43.71], [-9.3, 6.06, 43.71], [-6.68, 9.37, 42.85], [-6.54, 6.48, 42.86], [-7.48, 3.64, 42.45], [-10.19, 5.89, 42.44], [-5.72, 8.01, 42.35], [-7.5, 7.85, 42.34], [-6.55, 10.72, 41.87], [-6.68, 5.13, 41.87], [-3.54, 9.11, 40.99], [-9.55, 5.03, 40.99], [-9.68, 6.76, 40.99], [-8.86, 9.0, 40.94], [-8.05, 4.47, 40.98], [-8.35, 7.68, 40.99], [-4.88, 8.23, 40.99], [-6.68, 5.16, 40.1], [-6.55, 10.7, 40.09], [-7.49, 7.86, 39.63], [-5.72, 8.0, 39.62], [-10.19, 5.9, 39.56], [-7.49, 3.65, 39.55], [-6.55, 6.49, 39.09], [-6.68, 9.36, 39.08], [-8.0, 6.99, 38.19], [-5.09, 7.13, 38.19], [-5.22, 8.87, 38.19], [-8.89, 4.79, 38.18], [-8.05, 8.68, 38.19], [-3.89, 9.79, 38.19], [-9.35, 6.13, 38.19], [-6.68, 9.36, 37.3], [-6.55, 6.49, 37.29], [-7.49, 3.65, 36.83], [-10.19, 5.9, 36.82], [-5.72, 8.0, 36.76], [-7.49, 7.86, 36.75], [-6.55, 10.7, 36.29], [-6.68, 5.15, 36.28], [-3.54, 9.1, 35.39], [-9.56, 5.03, 35.39], [-9.68, 6.77, 35.39], [-8.89, 9.0, 35.38], [-8.05, 4.47, 35.39], [-8.36, 7.69, 35.39], [-4.88, 8.23, 35.39], [-6.68, 5.16, 34.49], [-6.55, 10.7, 34.49], [-7.49, 7.86, 34.03], [-5.72, 8.0, 34.02], [-10.19, 5.9, 33.96], [-7.49, 3.65, 33.95], [-6.55, 6.49, 33.49], [-6.68, 9.36, 33.48], [-8.01, 7.0, 32.57], [-5.09, 7.13, 32.58], [-5.22, 8.86, 32.58], [-8.86, 4.79, 32.63], [-8.05, 8.67, 32.59], [-3.89, 9.79, 32.58], [-9.35, 6.12, 32.59], [-6.7, 9.35, 31.71], [-6.57, 6.51, 31.66], [-7.48, 3.66, 31.23], [-10.2, 5.89, 31.23], [-5.76, 8.01, 31.14], [-7.52, 7.87, 31.11], [-6.58, 10.67, 30.7], [-6.68, 5.17, 30.64], [-3.52, 9.02, 29.83], [-9.56, 5.03, 29.81], [-9.68, 6.83, 29.81], [-8.93, 9.03, 29.3], [-8.05, 4.43, 29.79], [-8.43, 7.76, 29.81], [-4.8, 8.18, 29.91], [-6.69, 5.08, 28.87], [-6.55, 10.8, 28.97], [-10.31, 5.92, 28.46], [-7.48, 3.53, 28.38], [-2.97, 5.77, 45.1], [-1.35, 5.88, 45.1], [-2.04, 4.5, 44.58], [-2.28, 7.15, 44.57], [-3.59, 4.83, 43.8], [-0.59, 5.04, 43.78], [-0.7, 6.81, 43.81], [-4.37, 2.68, 44.08], [-3.6, 6.55, 43.76], [0.54, 7.71, 43.71], [-4.83, 3.95, 43.71], [-2.21, 7.27, 42.85], [-2.08, 4.38, 42.86], [-3.02, 1.54, 42.45], [-5.73, 3.79, 42.44], [-1.25, 5.9, 42.35], [-3.03, 5.75, 42.34], [-2.09, 8.61, 41.87], [-2.21, 3.03, 41.87], [0.92, 7.0, 40.99], [-5.08, 2.92, 40.99], [-5.22, 4.65, 40.99], [-4.4, 6.9, 40.94], [-3.58, 2.36, 40.98], [-3.89, 5.58, 40.99], [-0.42, 6.12, 40.99], [-2.21, 3.05, 40.1], [-2.08, 8.6, 40.09], [-3.02, 5.76, 39.63], [-1.26, 5.9, 39.62], [-5.72, 3.79, 39.56], [-3.02, 1.55, 39.55], [-2.08, 4.39, 39.09], [-2.22, 7.26, 39.08], [-3.54, 4.89, 38.19], [-0.63, 5.03, 38.19], [-0.75, 6.77, 38.19], [-4.43, 2.69, 38.18], [-3.58, 6.58, 38.19], [0.57, 7.69, 38.19], [-4.88, 4.03, 38.19], [-2.21, 7.26, 37.3], [-2.08, 4.39, 37.29], [-3.02, 1.55, 36.83], [-5.72, 3.8, 36.82], [-1.26, 5.9, 36.76], [-3.02, 5.76, 36.75], [-2.08, 8.6, 36.29], [-2.22, 3.05, 36.28], [0.93, 6.99, 35.39], [-5.09, 2.92, 35.39], [-5.22, 4.66, 35.39], [-4.43, 6.9, 35.38], [-3.58, 2.37, 35.39], [-3.89, 5.59, 35.39], [-0.42, 6.13, 35.39], [-2.21, 3.05, 34.49], [-2.08, 8.6, 34.49], [-3.02, 5.76, 34.03], [-1.26, 5.9, 34.02], [-5.72, 3.79, 33.96], [-3.02, 1.55, 33.95], [-2.08, 4.39, 33.49], [-2.22, 7.26, 33.48], [-3.53, 4.9, 32.58], [-0.61, 5.03, 32.58], [-0.74, 6.75, 32.57], [-4.41, 2.7, 32.64], [-3.58, 6.57, 32.58], [0.57, 7.69, 32.6], [-4.88, 4.03, 32.58], [-2.19, 7.22, 31.69], [-2.06, 4.41, 31.71], [-3.03, 1.58, 31.26], [-5.73, 3.81, 31.23], [-1.21, 5.88, 31.1], [-2.99, 5.73, 31.1], [-2.06, 8.58, 30.73], [-2.2, 3.08, 30.74], [0.92, 7.03, 29.79], [-5.08, 2.9, 29.85], [-5.2, 4.65, 29.77], [-4.35, 6.88, 29.78], [-3.56, 2.4, 29.85], [-3.91, 5.54, 29.8], [-0.28, 6.03, 29.8], [-2.24, 3.12, 29.0], [-2.04, 8.5, 28.99], [-5.74, 3.63, 28.4], [-3.02, 1.7, 28.4]], "relaxed_positions_A": [[-6.7, 9.51, 6.8], [-8.93, 7.82, 6.99], [-6.69, 6.38, 6.74], [-8.93, 6.31, 9.04], [-6.7, 11.02, 9.04], [-8.93, 9.48, 9.02], [-6.69, 9.47, 11.27], [-8.93, 7.89, 11.27], [-6.69, 6.31, 11.27], [-8.93, 6.31, 13.5], [-6.69, 11.05, 13.5], [-8.93, 9.47, 13.5], [-6.69, 9.47, 15.73], [-8.93, 7.89, 15.73], [-6.69, 6.31, 15.73], [-8.93, 6.31, 17.97], [-6.69, 11.05, 17.97], [-8.93, 9.47, 17.97], [-6.69, 9.47, 20.2], [-8.93, 7.89, 20.2], [-6.69, 6.31, 20.2], [-8.92, 6.31, 22.47], [-6.68, 11.04, 22.43], [-8.94, 9.44, 22.43], [-6.68, 9.45, 24.59], [-8.91, 7.88, 24.7], [-6.64, 6.3, 24.74], [-8.18, 6.94, 27.55], [-6.66, 11.1, 26.96], [-8.98, 9.62, 26.68], [-6.7, 3.2, 6.8], [-4.47, 7.82, 6.99], [-2.23, 6.38, 6.74], [-4.46, 6.31, 9.04], [-6.7, 4.71, 9.04], [-4.47, 9.48, 9.02], [-2.23, 9.47, 11.27], [-4.46, 7.89, 11.27], [-2.23, 6.31, 11.27], [-4.46, 6.31, 13.5], [-6.69, 4.73, 13.5], [-4.46, 9.47, 13.5], [-2.23, 9.47, 15.73], [-4.46, 7.89, 15.73], [-2.23, 6.31, 15.73], [-4.46, 6.31, 17.97], [-6.69, 4.73, 17.97], [-4.46, 9.47, 17.97], [-2.23, 9.47, 20.2], [-4.46, 7.89, 20.2], [-2.23, 6.31, 20.2], [-4.45, 6.31, 22.47], [-6.68, 4.73, 22.43], [-4.45, 9.45, 22.41], [-2.23, 9.44, 24.59], [-4.42, 7.81, 24.75], [-2.21, 6.28, 24.8], [-4.33, 6.25, 27.27], [-6.68, 4.78, 26.83], [-4.51, 9.62, 26.68], [2.23, 3.2, 6.8], [-0.0, 1.51, 6.99], [-11.16, 6.38, 6.74], [-8.93, 12.62, 9.04], [2.23, 4.71, 9.04], [-0.0, 3.17, 9.02], [-11.16, 9.47, 11.27], [0.0, 1.58, 11.27], [-11.16, 6.31, 11.27], [0.0, 0.0, 13.5], [2.23, 4.73, 13.5], [0.0, 3.16, 13.5], [2.23, 3.16, 15.73], [0.0, 1.58, 15.73], [-11.16, 6.31, 15.73], [0.0, 0.0, 17.97], [2.23, 4.73, 17.97], [0.0, 3.16, 17.97], [-11.16, 9.47, 20.2], [0.0, 1.58, 20.2], [-11.16, 6.31, 20.2], [-13.37, 6.28, 22.42], [2.22, 4.72, 22.39], [0.02, 3.13, 22.4], [2.21, 3.19, 24.68], [0.01, 1.56, 24.61], [-11.14, 6.31, 24.73], [4.03, 6.23, 26.81], [2.27, 3.2, 28.4], [0.07, 2.97, 26.82], [-2.23, 3.2, 6.8], [-0.0, 7.82, 6.99], [2.23, 6.38, 6.74], [0.0, 6.31, 9.04], [-2.23, 4.71, 9.04], [-4.47, 3.17, 9.02], [-2.23, 3.16, 11.27], [0.0, 7.89, 11.27], [2.23, 6.31, 11.27], [0.0, 6.31, 13.5], [-2.23, 4.73, 13.5], [-4.46, 3.16, 13.5], [-2.23, 3.16, 15.73], [0.0, 7.89, 15.73], [2.23, 6.31, 15.73], [0.0, 6.31, 17.97], [-2.23, 4.73, 17.97], [-4.46, 3.16, 17.97], [-2.23, 3.16, 20.2], [0.0, 7.89, 20.2], [2.23, 6.31, 20.2], [-0.05, 6.3, 22.4], [-2.24, 4.72, 22.42], [-4.46, 3.14, 22.42], [-2.18, 3.17, 24.59], [-0.03, 7.84, 24.67], [2.13, 6.35, 24.53], [0.08, 6.17, 27.2], [-2.18, 4.44, 27.19], [-4.3, 2.99, 26.75], [1.51, 3.77, 45.11], [-10.26, 10.18, 45.11], [-10.95, 8.81, 44.58], [2.2, 5.15, 44.57], [0.89, 2.82, 43.81], [-9.5, 9.34, 43.78], [-9.61, 11.12, 43.82], [0.11, 0.67, 44.08], [0.88, 4.54, 43.76], [-8.37, 12.02, 43.71], [-0.36, 1.95, 43.71], [2.27, 5.26, 42.86], [-10.99, 8.68, 42.86], [-11.93, 5.85, 42.45], [-1.25, 1.78, 42.45], [-10.17, 10.21, 42.36], [1.44, 3.74, 42.34], [2.39, 6.61, 41.88], [-11.13, 7.34, 41.88], [-7.99, 11.31, 40.99], [-0.61, 0.92, 40.99], [-0.74, 2.65, 41.0], [0.08, 4.89, 40.94], [-12.49, 6.67, 40.99], [0.59, 3.57, 40.99], [-9.33, 10.43, 41.0], [-11.13, 7.36, 40.1], [2.39, 6.59, 40.1], [1.45, 3.75, 39.63], [-10.17, 10.21, 39.62], [-1.25, 1.79, 39.57], [-11.94, 5.86, 39.55], [-11.0, 8.7, 39.09], [2.26, 5.25, 39.09], [0.94, 2.88, 38.19], [-9.54, 9.33, 38.19], [-9.67, 11.07, 38.19], [0.05, 0.68, 38.19], [0.89, 4.57, 38.19], [-8.34, 12.0, 38.19], [-0.41, 2.02, 38.19], [2.26, 5.25, 37.3], [-11.0, 8.7, 37.29], [-11.94, 5.85, 36.83], [-1.25, 1.79, 36.82], [-10.17, 10.2, 36.76], [1.45, 3.75, 36.75], [2.39, 6.59, 36.29], [-11.13, 7.36, 36.29], [-7.98, 11.3, 35.39], [-0.62, 0.92, 35.39], [-0.74, 2.66, 35.39], [0.05, 4.89, 35.39], [-12.5, 6.67, 35.39], [0.58, 3.58, 35.39], [-9.33, 10.44, 35.39], [-11.13, 7.36, 34.5], [2.39, 6.59, 34.49], [1.45, 3.75, 34.03], [-10.17, 10.21, 34.02], [-1.25, 1.79, 33.96], [-11.94, 5.86, 33.95], [-11.0, 8.7, 33.49], [2.26, 5.25, 33.49], [0.95, 2.89, 32.6], [-9.54, 9.33, 32.6], [-9.67, 11.08, 32.6], [0.06, 0.7, 32.62], [0.91, 4.58, 32.59], [-8.35, 12.01, 32.6], [-0.41, 2.03, 32.59], [2.27, 5.26, 31.69], [-10.99, 8.7, 31.72], [-11.96, 5.84, 31.24], [-1.24, 1.83, 31.22], [-10.17, 10.2, 31.17], [1.47, 3.75, 31.16], [2.41, 6.6, 30.66], [-11.16, 7.36, 30.72], [-8.06, 11.27, 29.79], [-0.62, 0.96, 29.79], [-0.69, 2.74, 29.82], [0.14, 4.89, 29.6], [-12.52, 6.7, 29.82], [0.68, 3.57, 29.79], [-9.35, 10.36, 29.83], [-11.18, 7.47, 28.97], [2.4, 6.68, 28.8], [-1.25, 1.9, 28.41], [-11.89, 5.93, 28.46], [-7.42, 7.97, 45.11], [-5.8, 8.08, 45.11], [-6.49, 6.7, 44.58], [-6.73, 9.35, 44.57], [-8.04, 7.03, 43.81], [-5.04, 7.24, 43.78], [-5.15, 9.02, 43.82], [-8.82, 4.88, 44.08], [-8.05, 8.75, 43.76], [-3.91, 9.91, 43.71], [-9.28, 6.16, 43.71], [-6.66, 9.47, 42.86], [-6.53, 6.58, 42.86], [-7.47, 3.74, 42.45], [-10.17, 5.99, 42.45], [-5.7, 8.1, 42.36], [-7.48, 7.95, 42.34], [-6.53, 10.81, 41.88], [-6.66, 5.23, 41.88], [-3.52, 9.21, 40.99], [-9.53, 5.12, 40.99], [-9.67, 6.85, 41.0], [-8.85, 9.1, 40.94], [-8.03, 4.57, 40.99], [-8.34, 7.78, 40.99], [-4.87, 8.32, 41.0], [-6.66, 5.25, 40.1], [-6.53, 10.8, 40.1], [-7.47, 7.96, 39.63], [-5.71, 8.1, 39.62], [-10.17, 6.0, 39.57], [-7.47, 3.75, 39.55], [-6.53, 6.59, 39.09], [-6.67, 9.46, 39.09], [-7.98, 7.09, 38.19], [-5.08, 7.23, 38.19], [-5.2, 8.97, 38.19], [-8.88, 4.89, 38.19], [-8.03, 8.78, 38.19], [-3.88, 9.89, 38.19], [-9.33, 6.23, 38.19], [-6.66, 9.46, 37.3], [-6.53, 6.59, 37.29], [-7.47, 3.75, 36.83], [-10.17, 6.0, 36.82], [-5.71, 8.1, 36.76], [-7.47, 7.96, 36.75], [-6.53, 10.8, 36.29], [-6.67, 5.25, 36.29], [-3.52, 9.19, 35.39], [-9.54, 5.13, 35.39], [-9.67, 6.86, 35.39], [-8.88, 9.1, 35.39], [-8.03, 4.57, 35.39], [-8.34, 7.79, 35.39], [-4.87, 8.33, 35.39], [-6.66, 5.25, 34.5], [-6.53, 10.8, 34.49], [-7.47, 7.96, 34.03], [-5.71, 8.1, 34.02], [-10.17, 6.0, 33.96], [-7.47, 3.75, 33.95], [-6.53, 6.59, 33.49], [-6.67, 9.46, 33.49], [-7.99, 7.1, 32.58], [-5.08, 7.23, 32.58], [-5.22, 8.97, 32.58], [-8.88, 4.91, 32.61], [-8.03, 8.78, 32.6], [-3.89, 9.91, 32.6], [-9.35, 6.24, 32.59], [-6.7, 9.44, 31.71], [-6.55, 6.6, 31.68], [-7.48, 3.74, 31.25], [-10.18, 5.98, 31.23], [-5.74, 8.1, 31.14], [-7.5, 7.96, 31.11], [-6.57, 10.77, 30.71], [-6.68, 5.26, 30.64], [-3.54, 9.1, 29.85], [-9.54, 5.11, 29.82], [-9.66, 6.92, 29.82], [-8.98, 9.05, 29.35], [-8.03, 4.52, 29.8], [-8.37, 7.8, 29.79], [-4.85, 8.32, 29.86], [-6.66, 5.18, 28.86], [-6.52, 10.89, 28.97], [-10.26, 5.98, 28.44], [-7.48, 3.64, 28.41], [-2.96, 5.87, 45.11], [-1.34, 5.98, 45.11], [-2.02, 4.6, 44.58], [-2.27, 7.25, 44.57], [-3.57, 4.93, 43.81], [-0.57, 5.14, 43.78], [-0.68, 6.91, 43.82], [-4.36, 2.77, 44.08], [-3.59, 6.65, 43.76], [0.56, 7.81, 43.71], [-4.82, 4.05, 43.71], [-2.2, 7.37, 42.86], [-2.07, 4.47, 42.86], [-3.01, 1.64, 42.45], [-5.71, 3.89, 42.45], [-1.24, 6.0, 42.36], [-3.02, 5.85, 42.34], [-2.07, 8.71, 41.88], [-2.2, 3.13, 41.88], [0.94, 7.1, 40.99], [-5.07, 3.02, 40.99], [-5.2, 4.75, 41.0], [-4.38, 6.99, 40.94], [-3.57, 2.46, 40.99], [-3.87, 5.68, 40.99], [-0.4, 6.22, 41.0], [-2.2, 3.15, 40.1], [-2.07, 8.7, 40.1], [-3.01, 5.85, 39.63], [-1.25, 6.0, 39.62], [-5.71, 3.89, 39.57], [-3.01, 1.65, 39.55], [-2.07, 4.49, 39.09], [-2.2, 7.36, 39.09], [-3.52, 4.99, 38.19], [-0.62, 5.13, 38.19], [-0.74, 6.86, 38.19], [-4.42, 2.79, 38.19], [-3.57, 6.67, 38.19], [0.58, 7.79, 38.19], [-4.87, 4.12, 38.19], [-2.2, 7.36, 37.3], [-2.07, 4.49, 37.29], [-3.01, 1.65, 36.83], [-5.71, 3.89, 36.82], [-1.25, 6.0, 36.76], [-3.01, 5.86, 36.75], [-2.07, 8.7, 36.29], [-2.2, 3.15, 36.29], [0.94, 7.09, 35.39], [-5.08, 3.02, 35.39], [-5.2, 4.76, 35.39], [-4.42, 6.99, 35.39], [-3.57, 2.47, 35.39], [-3.88, 5.68, 35.39], [-0.41, 6.23, 35.39], [-2.2, 3.15, 34.5], [-2.07, 8.7, 34.49], [-3.01, 5.85, 34.03], [-1.25, 6.0, 34.02], [-5.71, 3.89, 33.96], [-3.01, 1.65, 33.95], [-2.07, 4.49, 33.49], [-2.2, 7.36, 33.49], [-3.51, 5.0, 32.58], [-0.6, 5.13, 32.58], [-0.74, 6.87, 32.58], [-4.4, 2.81, 32.61], [-3.56, 6.68, 32.59], [0.59, 7.81, 32.59], [-4.87, 4.15, 32.6], [-2.21, 7.34, 31.72], [-2.05, 4.51, 31.71], [-2.99, 1.66, 31.24], [-5.7, 3.92, 31.24], [-1.23, 6.0, 31.11], [-3.0, 5.84, 31.1], [-2.05, 8.69, 30.76], [-2.18, 3.2, 30.7], [0.95, 7.11, 29.77], [-5.06, 3.01, 29.87], [-5.18, 4.77, 29.78], [-4.38, 7.01, 29.73], [-3.54, 2.52, 29.86], [-3.91, 5.68, 29.82], [-0.35, 6.22, 29.77], [-2.19, 3.32, 28.92], [-2.02, 8.65, 29.06], [-5.73, 3.73, 28.41], [-3.01, 1.84, 28.42]], "largest_force_eV_per_A": 0.244}, "notes_on_the_results": {"warnings": ["Alone, the slab of B₄C has states deep in its gap, as a face that isn't fully reconstructed does. Its bare levels, the dipole and the work may therefore be far from a real surface's, and so may the line-up where the crystals hardly bond.", "The joined cell has next to no gap in r²SCAN, so the offsets depend on how the states there are filled.", "The joined cell has rearranged, moving an atom of Ni in YNiSb by 2.2 Å, and another search could end elsewhere.", "The crystals have begun to react or mix, and the values include that. These atoms have lost at least half of their shortest bonds to their own crystal, and are bonded to the other: 1 Ni of YNiSb (from Y to B)."]}, "run_times": ["structure search with the learned potential PET-MAD and D3 (390 atoms): 1,939 s on 16 vCPUs (AMD EPYC).", "r²SCAN+rVV10 potentials and edges of a bulk crystal in our DFT code, 2 runs (3 to 15 atoms): 5 to 7 s each on 16 vCPUs (AMD EPYC, Intel Xeon).", "HSE06 band edges of a bulk crystal in our DFT code, 2 runs (3 to 15 atoms): 6 to 7 s each on 16 vCPUs (AMD EPYC).", "r²SCAN+rVV10 relaxation of a slab in our DFT code, 6 runs (120 to 390 atoms): 383 to 3,672 s each on 16 vCPUs (Intel Xeon).", "r²SCAN+rVV10 single point of a slab in our DFT code, 2 runs (390 atoms): 503 to 554 s each on 60 vCPUs (Intel Xeon).", "r²SCAN+rVV10 single point of a slab in our DFT code, 3 runs (120 to 270 atoms): 131 to 173 s each on 16 vCPUs (Intel Xeon)."]}